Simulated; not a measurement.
{"property": "how strain changes a point defect's energies", "host": "4H-SiC", "formula": "SiC", "defect": "Cl on a site of C paired with N on a site of C", "symbol": "Cl_C–N_C", "method": "Plane-wave PAW DFT, in a supercell of 400 sites with one k-point at Γ, Gaussian smearing of 0.01 eV and no symmetry, at 0 K and without vibrations, dispersion or spin–orbit coupling. Each charge starts from its own lowest site, structure and spin, which a search of many sites, rebonded shapes and random moves had found in r²SCAN and HSE06, without strain and with an older build. HSE06 relaxed the atoms to 0.005 eV/Å without strain, and to 0.01 at each strain of the series. DD-r²SCAN and r²SCAN each moved the atoms again, without strain. Each method has its own lattice and elastic constants, and its cutoff's middle is 510 eV in HSE06, 570 eV in DD-r²SCAN and 570 eV in r²SCAN. DD-r²SCAN is a dielectric-dependent global hybrid on r²SCAN, whose 15.1% of exact exchange is the inverse of r²SCAN's optical permittivity. G₀W₀ gives only the slope of the host's gap, on r²SCAN's orbitals and lattice and among 6×6×2 k-points. Each relaxed cell was searched for lower electronic states, with an open shell's net spin held. A strained one starts from the unstrained structure and magnetic order, so another form may come lower under strain. Dipoles come from the stress less the perfect supercell's, averaged over the defect's own symmetry. Charged formation energies have Kumagai and Oba's correction, with r²SCAN's static permittivity and its slope in the strain. Their dipoles take the band edge's own slope, in place of the program's estimated offset.", "known_error": "Against measurements, and as a share of their mean size, HSE06 missed the volumes of 12 dopants in Si, Ge, GaAs and diamond by 20% on average, the pressure shifts of 16 levels in Si, Ge, GaAs and InP by 19%, and the traceless dipoles of 6 defects in Si and diamond by 26%, with every clear sign right. Most of those levels' shifts are largely the band's own. No other host was checked, and so no oxide or nitride.", "definitions": "Strain and stress are positive in tension. The conventional cell's a lies along x and its b in the plane of x and y, and tensors are listed as xx, yy, zz, yz, xz and xy. The elastic dipole is minus the formation energy's slope in the strain, with the atoms' chemical potentials fixed. The relaxation volume is that energy's slope in the pressure, where 1 Å³ is 6.24 meV/GPa. It's the crystal's change of volume at a fixed number of sites. An atom's listed neighbours are only its nearest, and may leave out bonds that are over about a tenth longer. A charged defect's values depend on where its electrons go, and have the Fermi level tied to the valence band's top unless they name the conduction band. Where a strain splits either edge, dipoles and slopes take its mean, while the series takes the highest valence state and the lowest conduction one. Under biaxial strain the crystal is a film on the named plane with a free face, and under uniaxial stress a bar along the named direction with free sides, both by linear elasticity. Slopes are for the printed orientation under each equivalent plane or direction. The series takes at each sign the one that lowers the energy most, as if the defect could turn. Each charge is oriented and turned by itself, so the difference of two charges' printed slopes needn't be a level's. The values hold only for the printed form and its copies under the host's symmetry. Any form on an unlike site or along an unlike bond (basal instead of along c, or the reverse) wasn't strained, though it can lie close in energy and have slopes of the other sign.", "notes": ["By the search it can also take the charge -1, +3 and +4, at which it wasn't strained."], "host_crystal": {"space_group": "P6_3mc", "a_b_c_Å": {"HSE06": [3.073, 3.073, 10.056], "DD-r²SCAN": [3.069, 3.069, 10.048], "r²SCAN": [3.078, 3.078, 10.077]}, "volume_per_atom_Å3": {"HSE06": 10.28, "DD-r²SCAN": 10.25, "r²SCAN": 10.33}, "bulk_modulus_GPa": {"HSE06": 232, "DD-r²SCAN": 235, "r²SCAN": 227}, "elastic_constants_in_HSE06_GPa": {"C11": 528, "C12": 115, "C13": 57, "C33": 577, "C44": 171, "C66": 207}, "band_gap_eV": {"HSE06": 3.15, "DD-r²SCAN": 3.51, "r²SCAN": 2.61}, "gap_under_pressure_meV_per_GPa": {"HSE06": 2.3, "DD-r²SCAN": 3.0, "r²SCAN": 2.3, "G₀W₀": 4.4}, "dipole_to_add_per_unit_charge_for_the_conduction_band_in_HSE06_eV": [-2.6, -2.6, 6.8, 0.0, 0.0, 0.0]}, "states": [{"charge": 2, "net_spin_μB": 0, "structure_in_HSE06": {"point_group_within_0.1_Å": "1", "in_words": "One Cl has 3 Si at 2.21 to 2.25 Å, and lies on a site of C, which in the perfect crystal has 4 neighbours at a mean 1.88 Å. One N has 3 Si at 1.75 to 1.77 Å, and lies 0.57 Å from a site of C, which in the perfect crystal has 4 neighbours at a mean 1.88 Å. The host's other largest moves are Si by 0.80 Å, Si by 0.37 Å, Si by 0.37 Å and Si by 0.35 Å.", "nearest_atoms_Å": ["Cl 1.35 -0.17 0.12", "N -1.35 0.17 -0.12", "Si -1.68 -0.08 -1.82", "Si -1.69 1.68 0.70", "Si -0.98 -1.24 0.89", "Si 3.16 -1.19 0.85", "Si 1.34 1.97 0.86", "Si 1.34 -0.15 -2.13"]}, "elastic_dipole_eV": {"HSE06": [15.3, 24.4, 10.4, -3.3, -7.8, 10.6], "DD-r²SCAN": [15.6, 24.7, 10.7, -3.4, -8.1, 10.9], "r²SCAN": [15.7, 24.5, 10.5, -3.2, -7.7, 10.5]}, "relaxation_volume_Å3": {"HSE06": 11.5, "DD-r²SCAN": 11.5, "r²SCAN": 11.9}, "relaxation_volume_with_the_Fermi_level_at_the_conduction_band_Å3": {"HSE06": 12.2, "DD-r²SCAN": 12.5, "r²SCAN": 12.6}, "slopes_of_the_formation_energy": {"meV_per_%_of_biaxial_strain": {"(0 0 1)": {"HSE06": -376, "DD-r²SCAN": -383, "r²SCAN": -384}}, "meV_per_%_of_strain_under_uniaxial_stress": {"[1 0 0]": {"HSE06": -94, "DD-r²SCAN": -98, "r²SCAN": -101}, "[1 1 0]": {"HSE06": -287, "DD-r²SCAN": -294, "r²SCAN": -289}, "[0 1 0]": {"HSE06": -65, "DD-r²SCAN": -66, "r²SCAN": -71}}}}, {"charge": 1, "net_spin_μB": 1, "structure_in_HSE06": {"point_group_within_0.04_Å": "1", "in_words": "One Cl has 2 Si at 2.20 to 2.21 Å and 1 Si at 2.44 Å, and lies on a site of C, which in the perfect crystal has 4 neighbours at a mean 1.88 Å. One N has 3 Si at 1.74 to 1.77 Å, and lies 0.55 Å from a site of C, which in the perfect crystal has 4 neighbours at a mean 1.88 Å. The host's other largest moves are Si by 0.79 Å, Si by 0.59 Å, Si by 0.33 Å and Si by 0.31 Å. The largest moments, in μB, are 0.25 on Si.", "nearest_atoms_Å": ["Cl 1.37 -0.16 0.12", "N -1.37 0.16 -0.12", "Si -1.68 -0.09 -1.82", "Si -1.69 1.68 0.69", "Si -0.96 -1.24 0.89", "Si 1.34 1.93 0.84", "Si 1.34 -0.15 -2.08", "Si 3.35 -1.31 0.94"]}, "elastic_dipole_eV": {"HSE06": [15.8, 24.2, 13.8, -3.6, -7.3, 9.5], "DD-r²SCAN": [16.1, 24.4, 14.1, -3.7, -7.5, 9.8], "r²SCAN": [16.0, 24.1, 13.7, -3.5, -7.2, 9.4]}, "relaxation_volume_Å3": {"HSE06": 12.3, "DD-r²SCAN": 12.4, "r²SCAN": 12.6}, "relaxation_volume_with_the_Fermi_level_at_the_conduction_band_Å3": {"HSE06": 12.7, "DD-r²SCAN": 12.9, "r²SCAN": 13.0}, "slopes_of_the_formation_energy": {"meV_per_%_of_biaxial_strain": {"(0 0 1)": {"HSE06": -372, "DD-r²SCAN": -378, "r²SCAN": -376}}, "meV_per_%_of_strain_under_uniaxial_stress": {"[1 0 0]": {"HSE06": -96, "DD-r²SCAN": -101, "r²SCAN": -102}, "[1 1 0]": {"HSE06": -272, "DD-r²SCAN": -278, "r²SCAN": -273}, "[0 1 0]": {"HSE06": -73, "DD-r²SCAN": -74, "r²SCAN": -77}}}}, {"charge": 0, "net_spin_μB": 0, "structure_in_HSE06": {"point_group_within_0.1_Å": "1", "in_words": "One Cl has 2 Si at 2.18 to 2.19 Å and 1 Si at 2.57 Å, and lies on a site of C, which in the perfect crystal has 4 neighbours at a mean 1.88 Å. One N has 3 Si at 1.74 to 1.77 Å, and lies 0.54 Å from a site of C, which in the perfect crystal has 4 neighbours at a mean 1.88 Å. The host's other largest moves are Si by 0.79 Å, Si by 0.73 Å, Si by 0.32 Å and Si by 0.30 Å.", "nearest_atoms_Å": ["Cl 1.38 -0.16 0.12", "N -1.38 0.16 -0.12", "Si -1.67 -0.09 -1.82", "Si -1.69 1.68 0.69", "Si -0.96 -1.24 0.89", "Si 1.35 -0.15 -2.06", "Si 1.34 1.92 0.83", "Si 3.47 -1.38 0.99", "Si -3.29 -1.30 0.92"]}, "elastic_dipole_eV": {"HSE06": [16.8, 24.2, 17.0, -4.1, -6.7, 8.4], "DD-r²SCAN": [17.2, 24.4, 17.5, -4.2, -6.8, 8.6], "r²SCAN": [16.9, 24.1, 16.8, -4.0, -6.6, 8.3]}, "relaxation_volume_Å3": {"HSE06": 13.3, "DD-r²SCAN": 13.4, "r²SCAN": 13.6}, "slopes_of_the_formation_energy": {"meV_per_%_of_biaxial_strain": {"(0 0 1)": {"HSE06": -376, "DD-r²SCAN": -385, "r²SCAN": -380}}, "meV_per_%_of_strain_under_uniaxial_stress": {"[1 0 0]": {"HSE06": -104, "DD-r²SCAN": -110, "r²SCAN": -109}, "[1 1 0]": {"HSE06": -259, "DD-r²SCAN": -265, "r²SCAN": -260}, "[0 1 0]": {"HSE06": -84, "DD-r²SCAN": -85, "r²SCAN": -87}}}}], "levels": [{"transition": "(+2/+1)", "above_the_valence_band_eV": {"HSE06": 2.24, "DD-r²SCAN": 2.32, "r²SCAN": 1.74}, "growth_of_its_distance_from_the_valence_band_meV_per_GPa": {"HSE06": 5, "DD-r²SCAN": 5, "r²SCAN": 4}, "growth_of_its_distance_from_the_conduction_band_meV_per_GPa": {"HSE06": -3, "DD-r²SCAN": -2, "r²SCAN": -2}}, {"transition": "(+1/0)", "above_the_valence_band_eV": {"HSE06": 2.55, "DD-r²SCAN": 2.74, "r²SCAN": 2.12}, "growth_of_its_distance_from_the_valence_band_meV_per_GPa": {"HSE06": 6, "DD-r²SCAN": 6, "r²SCAN": 6}, "growth_of_its_distance_from_the_conduction_band_meV_per_GPa": {"HSE06": -4, "DD-r²SCAN": -4, "r²SCAN": -4}}], "agreement_of_the_methods": "Each of the defect's volumes and slopes has 3 methods. Of the 19 that aren't close to zero, they agree on every sign, and their range is a median 3% of the largest size. They agree on the order of the charges' volumes.", "series_in_HSE06": {"hydrostatic_pressure": {"volume_change_%": [-1.5, 0.0, 1.5], "pressure_GPa": [3.6, 0.0, -3.38], "band_gap_eV": [3.153, 3.146, 3.138], "charge_+2": {"change_in_formation_energy_meV": [253, 0, -249], "the_same_at_the_conduction_band_meV": [266, 0, -265], "mean_distance_from_Cl_to_its_3_nearest_Si_Å": [2.227, 2.239, 2.25], "mean_distance_from_N_to_its_3_nearest_Si_Å": [1.752, 1.759, 1.765]}, "charge_+1": {"change_in_formation_energy_meV": [270, 0, -267], "the_same_at_the_conduction_band_meV": [277, 0, -275], "mean_distance_from_Cl_to_its_3_nearest_Si_Å": [2.27, 2.282, 2.294], "mean_distance_from_N_to_its_3_nearest_Si_Å": [1.751, 1.757, 1.763]}, "charge_0": {"change_in_formation_energy_meV": [291, 0, -289], "mean_distance_from_Cl_to_its_2_nearest_Si_Å": [2.177, 2.185, 2.193], "mean_distance_from_N_to_its_3_nearest_Si_Å": [1.749, 1.755, 1.762]}, "(+2/+1)_above_the_valence_band_eV": [2.259, 2.241, 2.222], "(+1/0)_above_the_valence_band_eV": [2.572, 2.552, 2.53]}, "biaxial_strain_on_(0 0 1)": {"strain_%": [-2.0, -1.0, 0.0, 1.0, 2.0], "stress_GPa": [-13.7, -6.58, 0.0, 6.06, 11.62], "volume_change_per_unit_strain": 1.8, "band_gap_eV": [2.986, 3.073, 3.146, 3.145, 3.042], "rise_of_the_valence_top_beyond_its_mean_slope_meV": [13, 3, 0, 64, 161], "charge_+2": {"change_in_formation_energy_meV": [754, 377, 0, -258, -459], "the_same_at_the_conduction_band_meV": [434, 231, 0, -260, -667], "mean_distance_from_Cl_to_its_3_nearest_Si_Å": [2.216, 2.227, 2.239, 2.25, 2.262], "mean_distance_from_N_to_its_3_nearest_Si_Å": [1.75, 1.754, 1.759, 1.763, 1.768]}, "charge_+1": {"change_in_formation_energy_meV": [714, 365, 0, -319, -623], "the_same_at_the_conduction_band_meV": [554, 292, 0, -320, -727], "mean_distance_from_Cl_to_its_3_nearest_Si_Å": [2.257, 2.27, 2.282, 2.295, 2.308], "mean_distance_from_N_to_its_3_nearest_Si_Å": [1.748, 1.752, 1.757, 1.761, 1.766]}, "charge_0": {"change_in_formation_energy_meV": [692, 362, 0, -390, -804], "mean_distance_from_Cl_to_its_2_nearest_Si_Å": [2.172, 2.179, 2.185, 2.191, 2.197], "mean_distance_from_N_to_its_3_nearest_Si_Å": [1.747, 1.751, 1.755, 1.76, 1.765]}, "(+2/+1)_above_the_valence_band_eV": [2.201, 2.229, 2.241, 2.179, 2.077], "(+1/0)_above_the_valence_band_eV": [2.53, 2.548, 2.552, 2.482, 2.371]}, "uniaxial_stress_along_[1 0 0]_unless_another_is_named": {"strain_%": [-1.0, 0.0, 1.0], "stress_GPa": [-5.12, 0.0, 4.87], "volume_change_per_unit_strain": 0.71, "band_gap_eV": [3.04, 3.146, 3.069], "rise_of_the_valence_top_beyond_its_mean_slope_meV": [55, 0, 50], "charge_+2": {"direction": ["[0 1 0]", null, "[1 1 0]"], "change_in_formation_energy_meV": [170, 0, -195], "the_same_at_the_conduction_band_meV": [-42, 0, -349], "mean_distance_from_Cl_to_its_3_nearest_Si_Å": [2.231, 2.239, 2.241], "mean_distance_from_N_to_its_3_nearest_Si_Å": [1.753, 1.759, 1.759]}, "charge_+1": {"direction": ["[0 1 0]", null, "[1 1 0]"], "change_in_formation_energy_meV": [121, 0, -231], "the_same_at_the_conduction_band_meV": [15, 0, -308], "mean_distance_from_Cl_to_its_3_nearest_Si_Å": [2.274, 2.282, 2.283], "mean_distance_from_N_to_its_3_nearest_Si_Å": [1.751, 1.757, 1.757]}, "charge_0": {"direction": ["[0 1 0]", null, "[1 1 0]"], "change_in_formation_energy_meV": [75, 0, -269], "mean_distance_from_Cl_to_its_2_nearest_Si_Å": [2.18, 2.185, 2.188], "mean_distance_from_N_to_its_3_nearest_Si_Å": [1.75, 1.755, 1.756]}, "(+2/+1)_above_the_valence_band_eV": [2.192, 2.241, 2.205], "(+1/0)_above_the_valence_band_eV": [2.505, 2.552, 2.514]}}, "run_times": ["HSE06 relaxation and search for lower states of the perfect supercell, in the DFT code (400 atoms): 40 s on one H200.", "HSE06 relaxation and search for lower states, in the DFT code, 3 runs (400 atoms): 43 to 47 s each on one H100.", "HSE06 relaxations and searches for lower states under strain of the perfect supercell, in the DFT code, 3 runs (400 atoms): 72 to 78 s each on one H200.", "HSE06 relaxations and searches for lower states under strain of the perfect supercell, in the DFT code (400 atoms): 140 s on one H100.", "HSE06 relaxations and searches for lower states under strain, in the DFT code, 3 runs (400 atoms): 280 to 327 s each on one H100.", "DD-r²SCAN relaxation and search for lower states of the perfect supercell, in the DFT code (400 atoms): 55 s on one H200.", "DD-r²SCAN relaxation and search for lower states, in the DFT code, 3 runs (400 atoms): 62 to 63 s each on one H100.", "r²SCAN relaxation and search for lower states of the perfect supercell, in the DFT code (400 atoms): 135 s on 16 vCPUs (AMD EPYC).", "r²SCAN relaxation and search for lower states, in the DFT code, 3 runs (400 atoms): 269 to 579 s each on 16 vCPUs (AMD EPYC 9755, Intel Xeon 6975P-C, Intel Xeon Platinum 8488C)."]}